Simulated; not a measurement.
{"material": "amorphous Si₄₈La₃₂Mg₂₀ oxide", "family": "silicate, aluminate and oxynitride glasses", "design": {"Al": 0, "Mg": 20, "Sr": 0, "La": 32, "Y": 0, "Sc": 0, "Ta": 0, "Ti": 0, "nitrogen": 0}, "nominal_atomic_percent": {"Si": 18.18, "La": 12.12, "Mg": 7.58, "O": 62.12}, "method": "One small cell of this glass, which a learned potential quenched from the melt. r²SCAN in the DFT code relaxed the atoms without spin, in a cell whose volume the potential had set, and HSE06 was run on the result. A gap lies between a cell's highest filled and lowest empty levels at Γ, so tail and defect states count. The formation energy is from the elements' crystals and O₂ and N₂ molecules, with no correction. The quench is many orders of magnitude faster than any real melt's, and the glass has no hydrogen or pores, so a deposited film may be denser or lighter. This composition may crystallise or unmix when it is really melted.", "check_against_measurements": "None of these values has been checked against measurements.", "atoms_in_the_cell": {"La": 10, "Mg": 6, "O": 51, "Si": 15}, "shows_crystalline_order": false, "formation_energy_ev_per_atom": -3.216, "r2scan_gap_ev": 4.27, "hse06_gap_ev": 5.5, "relaxation": {"converged": true, "steps": 7, "energy_change_ev": -0.109, "largest_force_left_ev_per_angstrom": 0.038}, "structure_from_the_learned_potential": {"cubic_cell_side_angstrom": 10.476, "positions_angstrom": {"La": [[5.358, 6.788, 1.036], [9.586, 0.208, 5.734], [1.951, 4.268, 6.757], [6.766, 10.015, 8.543], [2.308, 8.238, 8.994], [5.19, 3.391, 8.886], [9.38, 7.877, 1.007], [7.064, 7.699, 4.761], [8.399, 3.972, 5.993], [6.882, 2.958, 2.012]], "Mg": [[3.778, 3.845, 1.7], [1.406, 1.577, 0.908], [3.907, 9.97, 5.505], [9.522, 3.308, 9.926], [3.886, 1.93, 3.916], [0.483, 7.599, 4.163]], "O": [[1.06, 7.386, 2.288], [0.74, 1.648, 3.058], [6.44, 7.976, 7.118], [0.252, 9.632, 3.919], [1.78, 10.309, 1.693], [2.403, 3.148, 4.562], [7.811, 1.892, 5.206], [6.308, 1.599, 7.343], [4.107, 1.792, 1.821], [7.289, 10.042, 5.894], [9.205, 6.346, 2.866], [10.28, 1.449, 10.168], [5.041, 3.639, 3.57], [3.908, 6.966, 7.219], [5.412, 4.316, 0.612], [3.921, 5.518, 5.114], [6.053, 5.743, 8.455], [3.253, 5.665, 2.081], [4.578, 8.188, 4.982], [5.806, 6.176, 3.265], [5.168, 0.951, 5.019], [1.303, 5.882, 0.201], [1.285, 0.349, 8.237], [0.164, 9.209, 9.916], [3.247, 0.603, 9.951], [10.386, 5.313, 6.126], [7.706, 9.599, 0.181], [9.154, 0.096, 8.094], [0.328, 4.217, 3.314], [3.067, 4.845, 8.916], [3.621, 10.08, 7.502], [8.572, 6.228, 7.657], [7.905, 4.018, 8.899], [9.518, 7.796, 5.727], [6.442, 5.159, 5.516], [2.67, 0.281, 4.242], [0.047, 2.543, 5.486], [7.221, 0.756, 2.293], [0.636, 7.149, 7.913], [2.028, 7.337, 5.35], [9.074, 4.043, 1.24], [7.843, 6.503, 10.245], [5.089, 8.05, 9.307], [8.211, 4.041, 3.633], [5.202, 9.88, 1.144], [3.16, 2.294, 7.808], [0.584, 4.015, 8.911], [5.687, 1.461, 10.157], [3.129, 7.671, 0.58], [2.19, 3.366, 0.524], [7.111, 8.498, 2.393]], "Si": [[1.431, 0.069, 3.22], [7.69, 5.638, 8.902], [2.177, 6.649, 1.425], [9.361, 4.733, 2.703], [4.502, 0.793, 0.592], [0.873, 2.902, 4.117], [9.976, 6.712, 6.884], [5.363, 7.192, 7.986], [5.315, 5.057, 4.337], [10.375, 0.155, 9.18], [1.795, 4.499, 9.889], [6.841, 9.872, 1.548], [6.56, 1.053, 5.806], [2.881, 0.802, 8.304], [3.574, 7.071, 5.555]]}}, "structure_relaxed_by_dft": {"cubic_cell_side_angstrom": 10.476, "positions_angstrom": {"La": [[5.34, 6.796, 1.049], [9.597, 0.199, 5.705], [1.908, 4.295, 6.773], [6.757, 10.012, 8.505], [2.333, 8.23, 8.952], [5.202, 3.424, 8.889], [9.423, 7.898, 1.011], [7.044, 7.707, 4.744], [8.359, 3.888, 6.042], [6.914, 2.973, 2.056]], "Mg": [[3.768, 3.837, 1.715], [1.452, 1.557, 0.893], [3.898, 9.959, 5.489], [9.566, 3.362, 9.987], [3.854, 1.89, 3.907], [0.462, 7.54, 4.164]], "O": [[1.107, 7.412, 2.302], [0.713, 1.628, 3.085], [6.455, 7.958, 7.096], [0.225, 9.594, 3.909], [1.72, 10.287, 1.686], [2.391, 3.111, 4.587], [7.806, 1.848, 5.068], [6.384, 1.65, 7.272], [4.058, 1.768, 1.802], [7.285, 10.033, 5.881], [9.282, 6.397, 2.933], [10.305, 1.476, 10.165], [5.009, 3.616, 3.546], [3.937, 6.942, 7.19], [5.409, 4.303, 0.618], [3.876, 5.514, 5.056], [6.082, 5.756, 8.486], [3.301, 5.691, 2.043], [4.581, 8.181, 4.966], [5.861, 6.128, 3.32], [5.163, 0.923, 4.994], [1.306, 5.9, 0.212], [1.29, 0.37, 8.212], [0.159, 9.231, 9.884], [3.221, 0.606, 9.953], [10.349, 5.31, 6.117], [7.705, 9.598, 0.153], [9.158, 0.155, 8.086], [0.332, 4.218, 3.372], [3.076, 4.869, 8.925], [3.639, 10.097, 7.491], [8.575, 6.22, 7.687], [7.927, 4.039, 8.981], [9.501, 7.796, 5.749], [6.348, 5.0, 5.599], [2.625, 0.245, 4.244], [0.034, 2.542, 5.523], [7.21, 0.759, 2.243], [0.653, 7.105, 7.899], [2.025, 7.348, 5.368], [9.099, 4.093, 1.305], [7.865, 6.517, 10.288], [5.078, 8.053, 9.277], [8.202, 4.14, 3.696], [5.197, 9.874, 1.105], [3.191, 2.31, 7.819], [0.602, 4.045, 8.914], [5.662, 1.47, 10.125], [3.129, 7.696, 0.552], [2.175, 3.385, 0.528], [7.107, 8.51, 2.384]], "Si": [[1.392, 0.042, 3.209], [7.709, 5.656, 8.949], [2.195, 6.675, 1.414], [9.378, 4.778, 2.773], [4.493, 0.792, 0.575], [0.86, 2.88, 4.138], [9.96, 6.706, 6.891], [5.381, 7.178, 7.967], [5.294, 5.006, 4.355], [10.377, 0.187, 9.173], [1.808, 4.522, 9.897], [6.834, 9.871, 1.513], [6.572, 1.048, 5.75], [2.888, 0.815, 8.296], [3.567, 7.06, 5.529]]}}, "run_times": ["a learned potential's quench at 7 K/ps in LAMMPS, 4 melts to a run, 4 runs (396 to 399 atoms): 3,672 to 4,073 s each on 4 vCPUs (AMD EPYC).", "a learned potential's quench of 6 small cells in LAMMPS (82 atoms): 257 s on 4 vCPUs (AMD EPYC).", "r²SCAN relaxation, 6 runs (79 to 82 atoms): 33 to 76 s each on 16 vCPUs (AMD EPYC, Intel Xeon).", "r²SCAN single point, 6 runs (79 to 82 atoms): 9 to 20 s each on 16 vCPUs (AMD EPYC, Intel Xeon).", "HSE06 single point, 6 runs (79 to 82 atoms): 14 to 29 s each on 16 vCPUs (AMD EPYC, Intel Xeon)."]}